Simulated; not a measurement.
{"formula": "Ba3BAsS7", "space_group": "Pnma", "property": "Bader charges", "method": {"name": "r²SCAN+rVV10, with Bader's analysis of the density", "program": "our DFT code", "known_error": "In our tests on over 100 crystals, our DFT code's and VASP's mean charges of an element differed by 0.01 e in the median, and by about 0.3 e at most, in perchlorates, where our DFT code's match a calculation with all the electrons."}, "notes": ["Sites are numbered by element in the order of the structure's list, and are given only where an element's atoms differ by 0.05 e or more.", "A Bader charge is not an oxidation state: in a salt it's usually smaller, and in an alloy it also counts how the atoms share the space.", "Our own script averages the atoms' charges, and gives any maximum of the density on a bond between two like atoms of a non-metal or metalloid to those atoms.", "The remaining notes are on the crystal's structure and ground state.", "The gap in r²SCAN+rVV10 is typically 20 to 30% too narrow, by our tests."], "structure": {"cell": {"a": 8.868, "b": 6.652, "c": 21.18}, "sites": [["Ba", "4c", 0.009, 0.25, 0.103], ["Ba", "4c", 0.4085, 0.25, 0.7757], ["Ba", "4c", 0.4882, 0.25, 0.0761], ["B", "4c", 0.2629, 0.25, 0.2279], ["As", "4c", 0.2352, 0.25, 0.9425], ["S", "4c", 0.0807, 0.25, 0.8638], ["S", "4c", 0.2094, 0.25, 0.3113], ["S", "4c", 0.4734, 0.25, 0.9186], ["S", "8d", 0.2103, 0.5136, 0.0007], ["S", "8d", 0.2178, 0.5178, 0.6834]], "relaxed_in": "r²SCAN+rVV10", "starting_structure": "a guess, made by putting other elements into another crystal's structure, and relaxing or resizing it with learned potentials"}, "values": {"mean_charges_e": {"Ba": 1.52, "B": 1.74, "As": 1.18, "S": -1.07}, "charges_of_unlike_sites_e": {"S1": -0.89, "S2": -1.36, "S3": -0.89, "S4": -0.86, "S5": -1.32}, "mean_basin_volumes_Å3": {"Ba": 26.6, "B": 4.7, "As": 13.6, "S": 30.6}}, "ground_state": {"method": "r²SCAN+rVV10", "program": "our DFT code", "energy_above_hull_meV_per_atom": 2, "magnetic_order": "none"}, "run_times": {"this_property": ["Our DFT code, r²SCAN+rVV10 single point with Bader charges (48 atoms, 40 k-points): 43 s on 16 vCPUs (AMD EPYC)."]}}